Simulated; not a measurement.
{"film": "amorphous In–Sn–Zn oxide (In:Sn:Zn = 3:1:2)", "defect": "an oxygen vacancy", "series": "Oxygen vacancies in amorphous In–Sn–Zn oxide (In:Sn:Zn = 3:1:2), from site to site", "method": "Plane-wave PAW DFT in our DFT code, at the one k-point (¼, ¼, ¼) and at the film's own fixed lattice. r²SCAN found the structures, with the middle of a smooth cutoff at 330 eV in the searches and then at 540 eV. HSE06, DD-PBE0 and HISS are single points at those structures, at 510 eV. DD-PBE0 has 1/ε∞ = 0.251 of exact exchange, by the film's calculated ε∞, and HISS is a double range-separated hybrid. An even number of electrons was relaxed without spin, and then tested for a lower magnetic state in r²SCAN, but in the hybrids only at saddles with a narrow gap. \"HSE06, relaxed\" is no single point, but has each structure converged again in HSE06. At each charge DFT relaxed starting structures about the site, and for a full shell that stayed there a learned potential proposed more. The lowest form at the site was taken, which needn't be the lowest in the cell. Where hops were searched, it then settled, step by step, into any lower minimum that it reaches with its electrons kept, either over less than 0.2 eV or, if that minimum is no hop away, by a way no higher than its lowest hop. Values are for the settled form unless they say otherwise. A vacancy lies at that O site of the perfect film which is left over when all O are matched to those by the least movement, so it can move while trapped electrons stay on some of the same metals. An ionised one often settles at another site, and its main level then includes that move. Annealing, which wasn't done, would let an ionised one find lower sites and the glass close up further about it, and so raise its levels. Where no other start held two electrons, some moved metals or an O by 1 to 3 Å to make room for them, and how fast such a form arises is unknown. A hop moves an O or H by over 1.5 Å to another site, or changes what an H is bonded to. It keeps any trapped electrons at every minimum and saddle on its way, and in r²SCAN has a barrier back of at least 0.15 eV. Its barrier is r²SCAN's highest saddle over the start, with no zero-point energy or correction for images. Where it has several, those within 0.1 eV of that one were tested too, and some lower ones, as where its prefactor is large. Its rate adds the waiting time over any of them that lengthens the wait by a quarter or more in some method. An untested one may still be the slowest. A rate is along that one way, and counts no time in any minimum but the start. A hop's end may fall further. A single hop may be undone, so these aren't the activation energies of diffusion. Climbing-image nudged elastic bands (NEBs) ran towards the likeliest neighbouring minima. A saddle was sought at each hump, and any that converged was relaxed down both sides, until saddles, or NEBs with no hump, joined the two ends, or a few rounds had run. The lowest hops found are given, with each sort of end in turn. Rates are from harmonic transition-state theory with quantum modes and no thermal expansion, times Skodje and Truhlar's tunnelling factor for a parabolic barrier. A prefactor is one saddle's rate divided by exp(−barrier/kT), so it includes the zero-point energy, which the barrier leaves out. Every method's rate has r²SCAN's prefactor, in which any other mode within 15 cm⁻¹ of zero counts as 15. The modes are the whole cell's, at the lower cutoff. Structures and charges are r²SCAN's. A metal counts as bonded to O and to H within 2.65 and 2.45 Å for In, 2.6 and 2.35 Å for Sn and 2.5 and 2.25 Å for Zn. A bond to O is broken or made if it passes that by 0.15 Å on both sides. Coordinates are in Å from the O, the vacant site, the H or the middle of two H.", "film's_making": "The film is modelled by 6 cubic and periodic cells of 145 atoms, with no surface and no hydrogen of their own. They're fully oxidised (In at +3, Sn at +4, Zn at +2), so no cation dopes them, and they have no carriers. A learned potential cooled each from a melt, at 30 K/ps from 1,900 to 700 K, at no pressure. Its cations began mixed at random, and cells so small can't show whether they would separate. r²SCAN relaxed the cells to zero pressure, though a cube keeps a shear stress, mostly of 1 to 2 GPa, and aged them: it put a vacancy (neutral, and +2) or a proton at each O, or a hydride beside each metal atom, relaxed, undid that and relaxed again, and kept forms that were over 0.04 eV lower with no O–O or metal–metal bond. A wider search can still find lower ones. A sputtered or ALD film isn't made so, and its structure may differ.", "known_errors": "A random sample of defects was repeated, across some tens of amorphous oxides of In or Sn with various other cations. At the same structures, 55 r²SCAN barriers differed in VASP by 0.04 eV (root mean square; 5% of their mean). Against the RPA at the same structures, 227 barriers differed by 14% of their mean in r²SCAN, 8% in HSE06, 7% in DD-PBE0 and 18% in HISS (root mean squares). On average r²SCAN's were 7% lower, and HISS's 7% higher. The following tests are of the same methods in amorphous In–Ga–Zn oxides, and not in this film. At 34 sites r²SCAN's search was repeated with twice the effort and another seed. Of their 50 lowest barriers, 37 stayed within 0.05 eV. The rest moved by a median of 24%, and three several-fold, mostly as the defect began in another form. At the full cutoff and with opposite finite differences, 12 hops' r²SCAN prefactors moved by 0.08 of a decade (root mean square; 20%), but the harmonic approximation itself wasn't tested. Converged again in cells eight times as large, in r²SCAN at the lower cutoff, 61 barriers moved by 0.10 eV (root mean square; 12% of their mean), and most where the defect rearranges the film widely. Nine more had saddles whose filled level lay over r²SCAN's conduction edge or within 0.3 eV of it, and at least four of those ionised. Even with their electrons kept at the defect, the nine fell by 25% on average (17% in HSE06 at those structures), and two by over 75%. ", "lab_check": "Nothing that this method gives for defects in this film has been checked against measurements. Against six measured amorphous oxides with Sn or Mg, HSE06's gaps were on average 31% too narrow, and HISS's and DD-PBE0's 12 and 15% off (root mean squares). What follows is of the same method in oxides of In, Ga and Zn alone. We found no measured barrier or rate that is known to be this defect's, so these values are unchecked. Models of films' anneals and transistors' drift that were built on like calculations have missed their tests against measurements.", "cell": {"atoms": "In30 Sn10 Zn20 O85", "side_Å": 12.28, "film's_density_g/cm³": 6.55}, "site": "cell 3, site 99 (InSnZn), an O that was chosen at random, apart from its cell's others", "charges": [{"charge": "+2", "start": {"vacant_O_site_in_the_perfect_film,_which_isn't_the_chosen_one": {"its_metals_(and_how_many_O_each_has)": "Zn at 2.00 Å (4 O), In at 2.05 Å (5 O), In at 2.06 Å (5 O), Zn at 2.16 Å (5 O)", "Bader_charge_e": -1.29, "electron's_potential_energy_over_the_mean_at_O_eV": 0.14}}, "search": "20 relaxations at neighbouring places, 32 NEBs and 36 saddles", "hops": [{"hop": "the vacancy moves", "saddles_on_the_way": 2, "film's_change": {"furthest_move": "O by 2.12 Å", "move_over_0.5_Å": "4 O", "bonds_broken": "3 In–O, 2 Sn–O and 2 Zn–O", "bonds_made": "2 In–O and 2 Sn–O"}, "saddle": {"its_unstable_mode_moves_most": "O", "moving_O's_metals": "Zn at 1.89 Å (4 O), In at 2.05 Å (5 O), In at 2.40 Å (6 O)", "atoms_within_3.5_Å_of_the_moving_O_xyz": "O 0.00 0.00 0.00; Zn -1.43 -0.41 1.17; In 0.62 -1.31 -1.45; In 2.11 -0.06 1.15; In -0.99 1.67 -1.83; O 0.93 0.94 -2.37; O 2.53 -0.91 -0.81; O 1.29 1.74 1.81; O -1.80 1.46 1.78; O -2.84 -1.06 -0.01; O 0.16 -3.06 -0.28; O -1.48 -2.44 1.87; In -0.29 3.07 1.52; Zn 2.84 0.86 -1.75; O 2.12 -2.14 1.67; O -0.35 3.38 -0.79", "imaginary_wavenumber_cm⁻¹": 115}, "end": {"metals_about_the_emptied_site": "In2SnZn"}, "end_over_the_start_eV": {"r²SCAN": 0.82, "HSE06": 0.92, "DD-PBE0": 0.92, "HISS": 1.08, "HSE06, relaxed": 0.92}, "barrier_eV": {"r²SCAN": 1.07, "HSE06": 1.21, "DD-PBE0": 1.21, "HISS": 1.44, "HSE06, relaxed": 1.22}, "barrier's_range_across_methods": {"eV": 0.37, "percent_of_their_mean": 30}, "zero-point_change_eV": -0.05, "rates": {"100 °C": {"prefactor_THz": 45.0, "log10_of_the_rate_per_second": {"r²SCAN": -0.8, "HSE06": -2.7, "DD-PBE0": -2.7, "HISS": -5.8, "HSE06, relaxed": -2.8}, "range_in_decades": 5.0}, "250 °C": {"prefactor_THz": 39.0, "log10_of_the_rate_per_second": {"r²SCAN": 3.3, "HSE06": 1.9, "DD-PBE0": 1.9, "HISS": -0.3, "HSE06, relaxed": 1.9}, "range_in_decades": 3.5}, "400 °C": {"prefactor_THz": 36.0, "log10_of_the_rate_per_second": {"r²SCAN": 5.5, "HSE06": 4.5, "DD-PBE0": 4.5, "HISS": 2.8, "HSE06, relaxed": 4.5}, "range_in_decades": 2.8}}}, {"hop": "the vacancy moves", "saddles_on_the_way": 3, "film's_change": {"furthest_move": "O by 2.61 Å", "move_over_0.5_Å": "7 O, 1 Sn and 1 Zn", "bonds_broken": "5 In–O, 3 Sn–O and 2 Zn–O", "bonds_made": "3 In–O, 2 Sn–O and 3 Zn–O"}, "saddle": {"its_unstable_mode_moves_most": "O", "moving_O's_metals": "Sn at 1.95 Å (5 O), In at 2.00 Å (5 O)", "atoms_within_3.5_Å_of_the_moving_O_xyz": "O 0.00 0.00 0.00; Sn -0.82 1.55 -0.86; In -0.10 -1.99 0.16; O 1.18 2.12 0.08; O 2.14 -1.33 0.81; Sn 2.59 0.56 0.14; O -2.41 0.46 -1.53; In 0.67 1.98 2.27; O 0.70 0.03 3.07; O -1.18 2.94 0.52; Zn -1.29 -0.24 2.94; O 1.04 -2.86 -1.32; O -2.08 -2.66 -0.24; O -0.45 2.26 -2.63", "imaginary_wavenumber_cm⁻¹": 132}, "end": {"metals_about_the_emptied_site": "In2Sn2"}, "end_over_the_start_eV": {"r²SCAN": 1.26, "HSE06": 1.33, "DD-PBE0": 1.33, "HISS": 1.52, "HSE06, relaxed": 1.3}, "barrier_eV": {"r²SCAN": 1.83, "HSE06": 1.81, "DD-PBE0": 1.81, "HISS": 1.92, "HSE06, relaxed": 1.78}, "barrier's_range_across_methods": {"eV": 0.15, "percent_of_their_mean": 8}, "zero-point_change_eV": -0.03, "rates": {"100 °C": {"prefactor_THz": 570.0, "log10_of_the_rate_per_second": {"r²SCAN": -9.9, "HSE06": -9.6, "DD-PBE0": -9.7, "HISS": -11.2, "HSE06, relaxed": -9.2}, "range_in_decades": 2.0}, "250 °C": {"prefactor_THz": 610.0, "log10_of_the_rate_per_second": {"r²SCAN": -2.8, "HSE06": -2.6, "DD-PBE0": -2.6, "HISS": -3.7, "HSE06, relaxed": -2.3}, "range_in_decades": 1.4}, "400 °C": {"prefactor_THz": 630.0, "log10_of_the_rate_per_second": {"r²SCAN": 1.1, "HSE06": 1.3, "DD-PBE0": 1.3, "HISS": 0.4, "HSE06, relaxed": 1.5}, "range_in_decades": 1.1}}}, {"hop": "the vacancy moves", "saddles_on_the_way": 3, "film's_change": {"furthest_move": "O by 2.98 Å", "move_over_0.5_Å": "5 O and 1 Zn", "bonds_broken": "3 In–O, 3 Sn–O and 3 Zn–O", "bonds_made": "3 In–O, 2 Sn–O and 2 Zn–O"}, "saddle": {"its_unstable_mode_moves_most": "O", "moving_O's_metals": "Sn at 2.03 Å (5 O), In at 2.09 Å (5 O), Sn at 2.17 Å (6 O)", "atoms_within_3.5_Å_of_the_moving_O_xyz": "O 0.00 0.00 0.00; Sn -1.00 0.55 -1.68; In 0.38 1.04 1.77; Sn 2.02 -0.41 -0.67; O 0.43 -1.10 -2.04; O -1.45 2.11 -0.45; O 0.44 -0.90 2.51; O 2.40 0.85 0.94; In -0.27 -2.70 -0.70; O 1.77 -2.28 0.12; Zn -1.54 -1.13 2.22; O -1.68 0.90 2.43; O 2.54 1.02 -2.07; O -2.68 -0.41 -2.19", "imaginary_wavenumber_cm⁻¹": 77}, "end": {"metals_about_the_emptied_site": "In2SnZn"}, "end_over_the_start_eV": {"r²SCAN": -0.57, "HSE06": -0.63, "DD-PBE0": -0.63, "HISS": -0.76, "HSE06, relaxed": -0.64}, "barrier_eV": {"r²SCAN": 1.93, "HSE06": 1.93, "DD-PBE0": 1.94, "HISS": 2.02, "HSE06, relaxed": 1.92}, "barrier's_range_across_methods": {"eV": 0.1, "percent_of_their_mean": 5}, "zero-point_change_eV": -0.02, "rates": {"100 °C": {"prefactor_THz": 110.0, "log10_of_the_rate_per_second": {"r²SCAN": -12.1, "HSE06": -12.0, "DD-PBE0": -12.1, "HISS": -13.3, "HSE06, relaxed": -11.9}, "range_in_decades": 1.3}, "250 °C": {"prefactor_THz": 120.0, "log10_of_the_rate_per_second": {"r²SCAN": -4.6, "HSE06": -4.5, "DD-PBE0": -4.6, "HISS": -5.4, "HSE06, relaxed": -4.4}, "range_in_decades": 1.0}, "400 °C": {"prefactor_THz": 130.0, "log10_of_the_rate_per_second": {"r²SCAN": -0.4, "HSE06": -0.4, "DD-PBE0": -0.4, "HISS": -1.0, "HSE06, relaxed": -0.3}, "range_in_decades": 0.7}}}]}, {"charge": "0", "start": {"vacant_O_site_in_the_perfect_film": {"its_metals_(and_how_many_O_each_has)": "Zn at 2.01 Å (5 O), Sn at 2.04 Å (6 O), In at 2.13 Å (6 O)", "Bader_charge_e": -1.3, "electron's_potential_energy_over_the_mean_at_O_eV": 0.13}, "trapped_electrons": {"of_the_highest_filled_level": "Sn with 5 O has 21% (and gains 0.79 e), In with 5 O has 8% (and gains 0.24 e)", "closest_of_those_metals": "Sn–In at 3.14 Å, against 3.27 in the perfect film"}}, "search": "21 relaxations at neighbouring places, 18 NEBs and 15 saddles", "ionising": "It can give electrons to the conduction band. In r²SCAN the lowest such way found has its top 0.06 eV over the start. That is only an upper bound, and has no rate, since the band lies well over its true edge at this k-point.", "hops": "None with a converged saddle and its electrons trapped all the way was found within about 3.5 eV, which doesn't show that there is none.", "notes": ["The search went on past any minimum in which its electrons stayed on the same two metals, or in the same lone pair of a Sn, Sb or Ge, and counted that as its own site."]}], "note_on_the_runs": "A run of rough relaxations has up to four, with the time of all and the steps of the longest.", "run_times": ["rough r²SCAN relaxations of a search, in our DFT code, 15 runs (144 atoms): 71 to 804 s each on 4 vCPUs (AMD EPYC, Intel Xeon).", "rough r²SCAN bands, with their saddles and descents, in our DFT code, 50 runs (144 atoms): 128 to 2,827 s each on 4 vCPUs (AMD EPYC, Intel Xeon).", "r²SCAN saddle search and single point, in our DFT code, 4 runs (144 atoms): 204 to 435 s each on 8 vCPUs (AMD EPYC, Intel Xeon).", "single points in HSE06, DD-PBE0, HISS, with the search for lower states, in our DFT code, 6 runs (144 atoms): 36 to 43 s each on one H100.", "HSE06 saddle search and single point, in our DFT code, 3 runs (144 atoms): 27 to 31 s each on one H100.", "r²SCAN relaxation and single point, in our DFT code, 3 runs (144 atoms): 193 to 367 s each on 8 vCPUs (AMD EPYC, Intel Xeon).", "HSE06 relaxation and single point, in our DFT code, 3 runs (144 atoms): 22 to 25 s each on one H100.", "the whole cell's rough r²SCAN force constants, by finite differences, in our DFT code, 5 runs (144 atoms): 130 to 149 s each on one H100.", "single points in r²SCAN, HSE06, DD-PBE0, HISS, with the search for lower states, in our DFT code, 2 runs (144 atoms): 37 to 39 s each on one H100."]}